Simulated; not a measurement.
{"property": "how strain changes a point defect's energies", "host": "4H-SiC", "formula": "SiC", "defect": "Mg on a site of Si paired with P on a site of Si", "symbol": "Mg_Si–P_Si", "method": "Plane-wave PAW DFT, in a supercell of 400 sites with one k-point at Γ, Gaussian smearing of 0.01 eV and no symmetry, at 0 K and without vibrations, dispersion or spin–orbit coupling. Each charge starts from its own lowest site, structure and spin, which a search of many sites, rebonded shapes and random moves had found in r²SCAN and HSE06, without strain and with an older build. HSE06 relaxed the atoms to 0.005 eV/Å without strain, and to 0.01 at each strain of the series. DD-r²SCAN and r²SCAN each moved the atoms again, without strain. Each method has its own lattice and elastic constants, and its cutoff's middle is 390 eV in HSE06, 450 eV in DD-r²SCAN and 450 eV in r²SCAN. DD-r²SCAN is a dielectric-dependent global hybrid on r²SCAN, whose 15.1% of exact exchange is the inverse of r²SCAN's optical permittivity. G₀W₀ gives only the slope of the host's gap, on r²SCAN's orbitals and lattice and among 6×6×2 k-points. Each relaxed cell was searched for lower electronic states, with an open shell's net spin held. A strained one starts from the unstrained structure and magnetic order, so another form may come lower under strain. Dipoles come from the stress less the perfect supercell's, averaged over the defect's own symmetry. Charged formation energies have Kumagai and Oba's correction, with r²SCAN's static permittivity and its slope in the strain. Their dipoles take the band edge's own slope, in place of the program's estimated offset.", "known_error": "Against measurements, and as a share of their mean size, HSE06 missed the volumes of 12 dopants in Si, Ge, GaAs and diamond by 20% on average, the pressure shifts of 16 levels in Si, Ge, GaAs and InP by 19%, and the traceless dipoles of 6 defects in Si and diamond by 26%, with every clear sign right. Most of those levels' shifts are largely the band's own. No other host was checked, and so no oxide or nitride.", "definitions": "Strain and stress are positive in tension. The conventional cell's a lies along x and its b in the plane of x and y, and tensors are listed as xx, yy, zz, yz, xz and xy. The elastic dipole is minus the formation energy's slope in the strain, with the atoms' chemical potentials fixed. The relaxation volume is that energy's slope in the pressure, where 1 Å³ is 6.24 meV/GPa. It's the crystal's change of volume at a fixed number of sites. An atom's listed neighbours are only its nearest, and may leave out bonds that are over about a tenth longer. A charged defect's values depend on where its electrons go, and have the Fermi level tied to the valence band's top unless they name the conduction band. Where a strain splits either edge, dipoles and slopes take its mean, while the series takes the highest valence state and the lowest conduction one. Under biaxial strain the crystal is a film on the named plane with a free face, and under uniaxial stress a bar along the named direction with free sides, both by linear elasticity. Slopes are for the printed orientation under each equivalent plane or direction. The series takes at each sign the one that lowers the energy most, as if the defect could turn. Each charge is oriented and turned by itself, so the difference of two charges' printed slopes needn't be a level's. The values hold only for the printed form and its copies under the host's symmetry. Any form on an unlike site or along an unlike bond (basal instead of along c, or the reverse) wasn't strained, though it can lie close in energy and have slopes of the other sign.", "notes": [], "host_crystal": {"space_group": "P6_3mc", "a_b_c_Å": {"HSE06": [3.073, 3.073, 10.056], "DD-r²SCAN": [3.069, 3.069, 10.048], "r²SCAN": [3.078, 3.078, 10.077]}, "volume_per_atom_Å3": {"HSE06": 10.28, "DD-r²SCAN": 10.25, "r²SCAN": 10.33}, "bulk_modulus_GPa": {"HSE06": 233, "DD-r²SCAN": 235, "r²SCAN": 227}, "elastic_constants_in_HSE06_GPa": {"C11": 528, "C12": 115, "C13": 58, "C33": 577, "C44": 171, "C66": 207}, "band_gap_eV": {"HSE06": 3.15, "DD-r²SCAN": 3.51, "r²SCAN": 2.61}, "gap_under_pressure_meV_per_GPa": {"HSE06": 2.4, "DD-r²SCAN": 3.0, "r²SCAN": 2.2, "G₀W₀": 4.4}, "dipole_to_add_per_unit_charge_for_the_conduction_band_in_HSE06_eV": [-2.6, -2.6, 6.7, 0.0, 0.0, 0.0]}, "states": [{"charge": 1, "net_spin_μB": 2, "structure_in_HSE06": {"point_group_within_0.04_Å": "1", "in_words": "One P has 4 C at 1.74 to 1.83 Å, and lies on a site of Si, which in the perfect crystal has 4 neighbours at a mean 1.88 Å. One Mg has 4 C at 2.07 to 2.14 Å, and lies on a site of Si, which in the perfect crystal has 4 neighbours at a mean 1.88 Å. The largest moments, in μB, are 0.40 on C, 0.39 on C, 0.22 on C and 0.12 on Mg.", "nearest_atoms_Å": ["P -1.54 0.00 0.02", "Mg 1.54 0.00 -0.02", "C -0.21 0.92 -0.64", "C -3.04 0.82 -0.56", "C -1.52 -1.73 -0.57", "C -1.51 -0.02 1.85", "C 1.59 -0.04 2.09", "C 3.32 0.98 -0.66", "C 1.57 -2.04 -0.66"]}, "Bader_charges_and_volumes_in_HSE06": "P +2.65 e and 6.0 Å³; Mg +1.62 e and 5.2 Å³; the perfect host's C -2.87 e and 16.3 Å³; the perfect host's Si +2.87 e and 4.3 Å³", "elastic_dipole_eV": {"HSE06": [11.8, 6.7, 2.1, -0.3, 1.4, -1.4], "DD-r²SCAN": [11.0, 6.5, 3.3, -0.3, 1.4, -0.9], "r²SCAN": [11.8, 6.5, 2.0, -0.3, 1.5, -1.4]}, "relaxation_volume_Å3": {"HSE06": 4.7, "DD-r²SCAN": 4.7, "r²SCAN": 4.8}, "relaxation_volume_with_the_Fermi_level_at_the_conduction_band_Å3": {"HSE06": 5.1, "DD-r²SCAN": 5.2, "r²SCAN": 5.1}, "slopes_of_the_formation_energy": {"meV_per_%_of_biaxial_strain": {"(0 0 1)": {"HSE06": -181, "DD-r²SCAN": -170, "r²SCAN": -179}}, "meV_per_%_of_strain_under_uniaxial_stress": {"[1 0 0]": {"HSE06": -102, "DD-r²SCAN": -95, "r²SCAN": -103}, "[1 1 0]": {"HSE06": -41, "DD-r²SCAN": -45, "r²SCAN": -42}, "[0 1 0]": {"HSE06": -71, "DD-r²SCAN": -63, "r²SCAN": -70}}}}, {"charge": 0, "net_spin_μB": 1, "structure_in_HSE06": {"point_group_within_0.04_Å": "1", "in_words": "One Mg has 4 C at 2.06 to 2.18 Å, and lies on a site of Si, which in the perfect crystal has 4 neighbours at a mean 1.88 Å. One P has 4 C at 1.74 to 1.83 Å, and lies on a site of Si, which in the perfect crystal has 4 neighbours at a mean 1.88 Å. The largest moments, in μB, are 0.43 on C.", "nearest_atoms_Å": ["Mg -0.77 1.34 0.00", "P 0.77 -1.34 0.00", "C 0.89 0.26 -0.66", "C 2.23 -2.24 -0.58", "C -0.73 -2.20 -0.59", "C 0.74 -1.35 1.83", "C -0.82 3.29 -0.69", "C -0.81 1.31 2.07", "C -2.56 0.31 -0.69"]}, "Bader_charges_and_volumes_in_HSE06": "Mg +1.63 e and 5.0 Å³; P +2.66 e and 6.0 Å³", "elastic_dipole_eV": {"HSE06": [5.6, 8.2, 6.8, -0.1, 0.1, -3.7], "DD-r²SCAN": [5.6, 8.5, 6.8, -0.1, 0.0, -3.6], "r²SCAN": [6.2, 6.8, 7.0, -0.1, 0.5, -4.2]}, "relaxation_volume_Å3": {"HSE06": 4.7, "DD-r²SCAN": 4.8, "r²SCAN": 4.7}, "slopes_of_the_formation_energy": {"meV_per_%_of_biaxial_strain": {"(0 0 1)": {"HSE06": -124, "DD-r²SCAN": -128, "r²SCAN": -118}}, "meV_per_%_of_strain_under_uniaxial_stress": {"[1 0 0]": {"HSE06": -33, "DD-r²SCAN": -34, "r²SCAN": -44}, "[1 1 0]": {"HSE06": -19, "DD-r²SCAN": -22, "r²SCAN": -5}, "[0 1 0]": {"HSE06": -95, "DD-r²SCAN": -97, "r²SCAN": -93}}}}, {"charge": -1, "net_spin_μB": 0, "structure_in_HSE06": {"point_group_within_0.1_Å": "1", "in_words": "One P has 4 C at 1.73 to 1.83 Å, and lies on a site of Si, which in the perfect crystal has 4 neighbours at a mean 1.88 Å. One Mg has 4 C at 2.07 to 2.11 Å, and lies on a site of Si, which in the perfect crystal has 4 neighbours at a mean 1.88 Å.", "nearest_atoms_Å": ["P -0.76 -1.35 0.00", "Mg 0.76 1.35 0.00", "C 0.69 -0.67 -0.64", "C -0.81 -3.07 -0.57", "C -2.26 -0.48 -0.58", "C -0.78 -1.33 1.84", "C -0.95 2.32 -0.67", "C 2.46 2.32 -0.67", "C 0.76 1.33 2.09"]}, "Bader_charges_and_volumes_in_HSE06": "P +2.65 e and 6.0 Å³; Mg +1.64 e and 4.9 Å³", "elastic_dipole_eV": {"HSE06": [6.1, 7.3, 7.8, -0.1, 0.4, 1.0], "DD-r²SCAN": [6.3, 7.4, 7.9, -0.1, 0.4, 1.1], "r²SCAN": [6.0, 7.1, 7.7, -0.1, 0.4, 1.0]}, "relaxation_volume_Å3": {"HSE06": 4.9, "DD-r²SCAN": 4.9, "r²SCAN": 4.9}, "relaxation_volume_with_the_Fermi_level_at_the_conduction_band_Å3": {"HSE06": 4.5, "DD-r²SCAN": 4.4, "r²SCAN": 4.5}, "slopes_of_the_formation_energy": {"meV_per_%_of_biaxial_strain": {"(0 0 1)": {"HSE06": -119, "DD-r²SCAN": -122, "r²SCAN": -117}}, "meV_per_%_of_strain_under_uniaxial_stress": {"[1 0 0], [0 1 0]": {"HSE06": -40, "DD-r²SCAN": -42, "r²SCAN": -40}, "[1 1 0]": {"HSE06": -61, "DD-r²SCAN": -63, "r²SCAN": -61}}}}], "levels": [{"transition": "(+1/0)", "above_the_valence_band_eV": {"HSE06": 0.34, "DD-r²SCAN": 0.49, "r²SCAN": 0.1}, "growth_of_its_distance_from_the_valence_band_meV_per_GPa": {"HSE06": 0, "DD-r²SCAN": 0, "r²SCAN": 0}, "growth_of_its_distance_from_the_conduction_band_meV_per_GPa": {"HSE06": 2, "DD-r²SCAN": 3, "r²SCAN": 2}}, {"transition": "(0/-1)", "above_the_valence_band_eV": {"HSE06": 0.84, "DD-r²SCAN": 0.99, "r²SCAN": 0.57}, "growth_of_its_distance_from_the_valence_band_meV_per_GPa": {"HSE06": 1, "DD-r²SCAN": 1, "r²SCAN": 1}, "growth_of_its_distance_from_the_conduction_band_meV_per_GPa": {"HSE06": 1, "DD-r²SCAN": 2, "r²SCAN": 1}}], "agreement_of_the_methods": "Each of the defect's volumes and slopes has 3 methods. Of the 16 that aren't close to zero, they agree on every sign, and their range is a median 5% of the largest size.", "series_in_HSE06": {"hydrostatic_pressure": {"volume_change_%": [-1.5, 0.0, 1.5], "pressure_GPa": [3.6, 0.0, -3.38], "band_gap_eV": [3.154, 3.146, 3.137], "charge_+1": {"change_in_formation_energy_meV": [102, 0, -103], "the_same_at_the_conduction_band_meV": [110, 0, -112], "mean_distance_from_P_to_its_4_nearest_C_Å": [1.794, 1.802, 1.811], "mean_distance_from_Mg_to_its_4_nearest_C_Å": [2.098, 2.112, 2.125]}, "charge_0": {"change_in_formation_energy_meV": [103, 0, -103], "mean_distance_from_Mg_to_its_4_nearest_C_Å": [2.086, 2.099, 2.113], "mean_distance_from_P_to_its_4_nearest_C_Å": [1.793, 1.802, 1.811]}, "charge_-1": {"change_in_formation_energy_meV": [106, 0, -106], "mean_distance_from_P_to_its_4_nearest_C_Å": [1.794, 1.803, 1.812], "mean_distance_from_Mg_to_its_4_nearest_C_Å": [2.074, 2.087, 2.101]}, "(+1/0)_above_the_valence_band_eV": [0.345, 0.345, 0.345], "(0/-1)_above_the_valence_band_eV": [0.839, 0.836, 0.834]}, "biaxial_strain_on_(0 0 1)": {"strain_%": [-2.0, -1.0, 0.0, 1.0, 2.0], "stress_GPa": [-13.71, -6.58, 0.0, 6.06, 11.62], "volume_change_per_unit_strain": 1.8, "band_gap_eV": [2.986, 3.073, 3.146, 3.145, 3.042], "rise_of_the_valence_top_beyond_its_mean_slope_meV": [14, 3, 0, 62, 158], "charge_+1": {"change_in_formation_energy_meV": [304, 166, 0, -139, -254], "the_same_at_the_conduction_band_meV": [144, 93, 0, -140, -358], "mean_distance_from_P_to_its_4_nearest_C_Å": [1.786, 1.794, 1.802, 1.811, 1.82], "mean_distance_from_Mg_to_its_4_nearest_C_Å": [2.077, 2.094, 2.112, 2.129, 2.147]}, "charge_0": {"change_in_formation_energy_meV": [218, 117, 0, -131, -275], "mean_distance_from_Mg_to_its_4_nearest_C_Å": [2.064, 2.081, 2.099, 2.117, 2.136], "mean_distance_from_P_to_its_4_nearest_C_Å": [1.783, 1.792, 1.802, 1.811, 1.821]}, "charge_-1": {"change_in_formation_energy_meV": [207, 111, 0, -184, -409], "mean_distance_from_P_to_its_4_nearest_C_Å": [1.784, 1.794, 1.803, 1.813, 1.823], "mean_distance_from_Mg_to_its_4_nearest_C_Å": [2.055, 2.071, 2.087, 2.105, 2.122]}, "(+1/0)_above_the_valence_band_eV": [0.259, 0.295, 0.345, 0.353, 0.325], "(0/-1)_above_the_valence_band_eV": [0.826, 0.831, 0.836, 0.783, 0.702]}, "uniaxial_stress_along_[1 0 0]_unless_another_is_named": {"strain_%": [-1.0, 0.0, 1.0], "stress_GPa": [-5.12, 0.0, 4.87], "volume_change_per_unit_strain": 0.71, "band_gap_eV": [3.04, 3.146, 3.068], "rise_of_the_valence_top_beyond_its_mean_slope_meV": [55, 0, 50], "charge_+1": {"direction": ["[1 1 0]", null, "[1 0 0]"], "change_in_formation_energy_meV": [85, 0, -69], "the_same_at_the_conduction_band_meV": [-21, 0, -147], "mean_distance_from_P_to_its_4_nearest_C_Å": [1.798, 1.802, 1.804], "mean_distance_from_Mg_to_its_4_nearest_C_Å": [2.104, 2.112, 2.119]}, "charge_0": {"direction": ["[1 1 0]", null, "[0 1 0]"], "change_in_formation_energy_meV": [8, 0, -97], "mean_distance_from_Mg_to_its_4_nearest_C_Å": [2.091, 2.099, 2.106], "mean_distance_from_P_to_its_4_nearest_C_Å": [1.798, 1.802, 1.805]}, "charge_-1": {"direction": ["[1 0 0]", null, "[1 1 0]"], "change_in_formation_energy_meV": [-18, 0, -114], "mean_distance_from_P_to_its_4_nearest_C_Å": [1.799, 1.803, 1.806], "mean_distance_from_Mg_to_its_4_nearest_C_Å": [2.081, 2.087, 2.095]}, "(+1/0)_above_the_valence_band_eV": [0.268, 0.345, 0.317], "(0/-1)_above_the_valence_band_eV": [0.811, 0.836, 0.82]}}, "run_times": ["HSE06 relaxation and search for lower states of the perfect supercell, in the DFT code (400 atoms): 36 s on one H200.", "HSE06 relaxation and search for lower states, in the DFT code, 3 runs (400 atoms): 38 to 50 s each on one H100.", "HSE06 relaxations and searches for lower states under strain of the perfect supercell, in the DFT code, 4 runs (400 atoms): 63 to 113 s each on one H200.", "HSE06 relaxations and searches for lower states under strain of the perfect supercell, in the DFT code (400 atoms): 61 s on one H100.", "HSE06 relaxations and searches for lower states under strain, in the DFT code, 3 runs (400 atoms): 232 to 265 s each on one H100.", "DD-r²SCAN relaxation and search for lower states of the perfect supercell, in the DFT code (400 atoms): 45 s on one H100.", "DD-r²SCAN relaxation and search for lower states, in the DFT code, 3 runs (400 atoms): 46 to 69 s each on one H100.", "r²SCAN relaxation and search for lower states of the perfect supercell, in the DFT code (400 atoms): 122 s on 16 vCPUs (AMD EPYC).", "r²SCAN relaxation and search for lower states, in the DFT code, 3 runs (400 atoms): 189 to 423 s each on 16 vCPUs (AMD EPYC 9755)."]}